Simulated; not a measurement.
{"formula": "CaIrPtGe2", "space_group": "P4/nmm", "property": "Bader charges", "method": {"name": "r²SCAN, with Bader's analysis of the density", "program": "our DFT code", "known_error": "In our tests on over 100 crystals, our DFT code's and VASP's mean charges of an element differed by 0.01 e in the median, and by about 0.3 e at most, in perchlorates, where our DFT code's match a calculation with all the electrons."}, "notes": ["Sites are numbered by element in the order of the structure's list, and are given only where an element's atoms differ by 0.05 e or more.", "A Bader charge is not an oxidation state: in a salt it's usually smaller, and in an alloy it also counts how the atoms share the space.", "Our own script averages the atoms' charges, and gives any maximum of the density on a bond between two like atoms of a non-metal or metalloid to those atoms.", "Electrons between the atoms, as in an electride, count as an atom's unless the density has a maximum there.", "The values leave out spin–orbit coupling."], "values": {"mean_charges_e": {"Ca": 1.46, "Ir": -0.85, "Pt": -1.32, "Ge": 0.36}, "charges_of_unlike_sites_e": {"Ge1": 0.4, "Ge2": 0.32}, "mean_basin_volumes_Å3": {"Ca": 13.2, "Ir": 21.9, "Pt": 25.2, "Ge": 15.5}}, "structure": {"origin_choice": 2, "cell": {"a": 4.203, "c": 10.346}, "sites": [["Ca", "2c", 0.25, 0.25, 0.2473], ["Ir", "2a", 0.75, 0.25, 0], ["Pt", "2c", 0.25, 0.25, 0.6327], ["Ge", "2b", 0.75, 0.25, 0.5], ["Ge", "2c", 0.25, 0.25, 0.8739]], "relaxed_in": "r²SCAN", "starting_structure": "a guess, made by putting other elements into another crystal's structure, and relaxing or resizing it with learned potentials"}, "ground_state": {"method": "r²SCAN", "program": "our DFT code", "energy_above_hull_meV_per_atom": 0, "magnetic_order": "none"}, "run_times": {"this_property": ["Our DFT code, r²SCAN single point with Bader charges (10 atoms, 486 k-points): 32 s on 4 vCPUs (AMD EPYC)."]}}